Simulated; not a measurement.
{"series": "Diffusion of Pt along grain boundaries of Ir (fcc)", "what_changes": "the boundary", "about": "These values are gathered from the members' own records, and the series may have further members that aren't given here. A pair of members is compared in the methods that have both. The methods disagree on it if two put it in opposite orders, each by more than any stated margin, and it's otherwise too close to tell if one is within that margin. Signs are counted likewise. A percentage is null where the mean size is within the margin. Agreement between methods doesn't show that they're right.", "quantities": [{"quantity": "activation energy in the easiest direction, in eV", "methods_and_checks": ["r²SCAN forms and saddles in the DFT code, from a learned potential's search, with the other methods as single points on those structures, scaled to their own lattices. They're at 0 K, with one defect in a small periodic cell. Each activation energy counts from the lowest state in its own cell, so a boundary that binds the mover can have a higher one than the crystal and still carry more. H, B, C, N and O were made to travel only as interstitials. This sort missed its lab check, of activation energies in metals. Differences between guests in one metal were off by 0.41 eV, or 148% of their measured size. Differences between metals' self-diffusion were off by 0.50 eV, or 54% of their measured size. Most guests' measurements are of the triple product, which includes segregation, and were compared with the route's top over the guest in the perfect crystal. The median of three of our higher-energy boundaries stood for a polycrystal. Each was taken in its easiest direction, though a real polycrystal needs the harder ones too."], "members": [{"member": "Σ11 (113)[1-10] symmetric tilt boundary", "r²SCAN": 2.64, "PBEsol": 2.89, "RPBE": 2.47}, {"member": "Σ5 (210)[001] symmetric tilt boundary", "r²SCAN": 3.06, "PBEsol": 3.19, "RPBE": 2.82}, {"member": "Σ5 (310)[001] symmetric tilt boundary", "r²SCAN": 2.56, "PBEsol": 2.56, "RPBE": 2.33}], "agreement": {"margin": 0.05, "all methods": {"on_each_member's_sign": {"agree": 3, "disagree": 0}, "on_each_pair's_order": {"agree": 3, "disagree": 0}}, "PBEsol against r²SCAN": {"on_each_member's_sign": {"agree": 3, "disagree": 0}, "on_each_pair's_order": {"agree": 3, "disagree": 0}, "mean_difference": 0.127, "mean_absolute_difference_as_percent_of_the_mean_size": 4.6, "mean_absolute_difference_in_changes_between_members_as_percent_of_their_mean_size": 50.0}, "RPBE against r²SCAN": {"on_each_member's_sign": {"agree": 3, "disagree": 0}, "on_each_pair's_order": {"agree": 3, "disagree": 0}, "mean_difference": -0.213, "mean_absolute_difference_as_percent_of_the_mean_size": 7.7, "mean_absolute_difference_in_changes_between_members_as_percent_of_their_mean_size": 14.0}}}, {"quantity": "segregation energy of the lowest state, in eV (negative where it's bound)", "methods_and_checks": ["r²SCAN forms and saddles in the DFT code, from a learned potential's search, with the other methods as single points on those structures, scaled to their own lattices. They're at 0 K, with one defect in a small periodic cell. Each activation energy counts from the lowest state in its own cell, so a boundary that binds the mover can have a higher one than the crystal and still carry more. H, B, C, N and O were made to travel only as interstitials. This sort missed its lab check, of activation energies in metals. Differences between guests in one metal were off by 0.41 eV, or 148% of their measured size. Differences between metals' self-diffusion were off by 0.50 eV, or 54% of their measured size. Most guests' measurements are of the triple product, which includes segregation, and were compared with the route's top over the guest in the perfect crystal. The median of three of our higher-energy boundaries stood for a polycrystal. Each was taken in its easiest direction, though a real polycrystal needs the harder ones too."], "members": [{"member": "Σ11 (113)[1-10] symmetric tilt boundary", "r²SCAN": -0.18, "PBEsol": -0.18, "RPBE": -0.17}, {"member": "Σ5 (210)[001] symmetric tilt boundary", "r²SCAN": -0.5, "PBEsol": -0.47, "RPBE": -0.48}, {"member": "Σ5 (310)[001] symmetric tilt boundary", "r²SCAN": -0.49, "PBEsol": -0.47, "RPBE": -0.46}], "agreement": {"margin": 0.05, "all methods": {"on_each_member's_sign": {"agree": 3, "disagree": 0}, "on_each_pair's_order": {"agree": 2, "disagree": 0, "too_close_to_tell": 1}}, "PBEsol against r²SCAN": {"on_each_member's_sign": {"agree": 3, "disagree": 0}, "on_each_pair's_order": {"agree": 2, "disagree": 0, "too_close_to_tell": 1}, "mean_difference": 0.0167, "mean_absolute_difference_as_percent_of_the_mean_size": 4.3, "mean_absolute_difference_in_changes_between_members_as_percent_of_their_mean_size": 9.4}, "RPBE against r²SCAN": {"on_each_member's_sign": {"agree": 3, "disagree": 0}, "on_each_pair's_order": {"agree": 2, "disagree": 0, "too_close_to_tell": 1}, "mean_difference": 0.02, "mean_absolute_difference_as_percent_of_the_mean_size": 5.1, "mean_absolute_difference_in_changes_between_members_as_percent_of_their_mean_size": 6.2}}}, {"quantity": "activation energy in the easiest direction less the perfect crystal's, in eV", "methods_and_checks": ["r²SCAN forms and saddles in the DFT code, from a learned potential's search, with the other methods as single points on those structures, scaled to their own lattices. They're at 0 K, with one defect in a small periodic cell. Each activation energy counts from the lowest state in its own cell, so a boundary that binds the mover can have a higher one than the crystal and still carry more. H, B, C, N and O were made to travel only as interstitials. This sort missed its lab check, of activation energies in metals. Differences between guests in one metal were off by 0.41 eV, or 148% of their measured size. Differences between metals' self-diffusion were off by 0.50 eV, or 54% of their measured size. Most guests' measurements are of the triple product, which includes segregation, and were compared with the route's top over the guest in the perfect crystal. The median of three of our higher-energy boundaries stood for a polycrystal. Each was taken in its easiest direction, though a real polycrystal needs the harder ones too."], "members": [{"member": "Σ11 (113)[1-10] symmetric tilt boundary", "r²SCAN": -1.52, "PBEsol": -1.64, "RPBE": -1.43}, {"member": "Σ5 (210)[001] symmetric tilt boundary", "r²SCAN": -1.09, "PBEsol": -1.34, "RPBE": -1.08}, {"member": "Σ5 (310)[001] symmetric tilt boundary", "r²SCAN": -1.6, "PBEsol": -1.98, "RPBE": -1.58}], "agreement": {"margin": 0.05, "all methods": {"on_each_member's_sign": {"agree": 3, "disagree": 0}, "on_each_pair's_order": {"agree": 3, "disagree": 0}}, "PBEsol against r²SCAN": {"on_each_member's_sign": {"agree": 3, "disagree": 0}, "on_each_pair's_order": {"agree": 3, "disagree": 0}, "mean_difference": -0.25, "mean_absolute_difference_as_percent_of_the_mean_size": 17.8, "mean_absolute_difference_in_changes_between_members_as_percent_of_their_mean_size": 51.0}, "RPBE against r²SCAN": {"on_each_member's_sign": {"agree": 3, "disagree": 0}, "on_each_pair's_order": {"agree": 3, "disagree": 0}, "mean_difference": 0.04, "mean_absolute_difference_as_percent_of_the_mean_size": 2.9, "mean_absolute_difference_in_changes_between_members_as_percent_of_their_mean_size": 15.7}}}, {"quantity": "activation energy of that mover's dilute flux in the easiest direction less the perfect crystal's, in eV (with the segregation energy counted)", "methods_and_checks": ["r²SCAN forms and saddles in the DFT code, from a learned potential's search, with the other methods as single points on those structures, scaled to their own lattices. They're at 0 K, with one defect in a small periodic cell. Each activation energy counts from the lowest state in its own cell, so a boundary that binds the mover can have a higher one than the crystal and still carry more. H, B, C, N and O were made to travel only as interstitials. This sort missed its lab check, of activation energies in metals. Differences between guests in one metal were off by 0.41 eV, or 148% of their measured size. Differences between metals' self-diffusion were off by 0.50 eV, or 54% of their measured size. Most guests' measurements are of the triple product, which includes segregation, and were compared with the route's top over the guest in the perfect crystal. The median of three of our higher-energy boundaries stood for a polycrystal. Each was taken in its easiest direction, though a real polycrystal needs the harder ones too."], "members": [{"member": "Σ11 (113)[1-10] symmetric tilt boundary", "r²SCAN": -1.69, "PBEsol": -1.82, "RPBE": -1.61}, {"member": "Σ5 (210)[001] symmetric tilt boundary", "r²SCAN": -1.59, "PBEsol": -1.82, "RPBE": -1.56}, {"member": "Σ5 (310)[001] symmetric tilt boundary", "r²SCAN": -2.09, "PBEsol": -2.45, "RPBE": -2.04}], "agreement": {"margin": 0.05, "all methods": {"on_each_member's_sign": {"agree": 3, "disagree": 0}, "on_each_pair's_order": {"agree": 2, "disagree": 0, "too_close_to_tell": 1}}, "PBEsol against r²SCAN": {"on_each_member's_sign": {"agree": 3, "disagree": 0}, "on_each_pair's_order": {"agree": 2, "disagree": 0, "too_close_to_tell": 1}, "mean_difference": -0.24, "mean_absolute_difference_as_percent_of_the_mean_size": 13.4, "mean_absolute_difference_in_changes_between_members_as_percent_of_their_mean_size": 46.0}, "RPBE against r²SCAN": {"on_each_member's_sign": {"agree": 3, "disagree": 0}, "on_each_pair's_order": {"agree": 2, "disagree": 0, "too_close_to_tell": 1}, "mean_difference": 0.0533, "mean_absolute_difference_as_percent_of_the_mean_size": 3.0, "mean_absolute_difference_in_changes_between_members_as_percent_of_their_mean_size": 10.0}}}]}